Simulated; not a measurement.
{"series": "Selective deposition: each precursor on a layer of SiPh(OMe)₃ [trimethoxy(phenyl)silane] on bare Mo(110)", "what_changes": "the precursor", "about": "These values are gathered from the members' own records, and the series may have further members that aren't given here. A pair of members is compared in the methods that have both. The methods disagree on it if two put it in opposite orders, each by more than any stated margin, and it's otherwise too close to tell if one is within that margin. Signs are counted likewise. A percentage is null where the mean size is within the margin. Agreement between methods doesn't show that they're right.", "quantities": [{"quantity": "the whole precursor's adsorption energy on the full layer, in eV", "methods_and_checks": ["Plane-wave PAW DFT on slabs in the DFT code. Learned potentials proposed the structures, r²SCAN+rVV10 converged them, and any other method is a single point on those. Energies have no zero-point terms. Each member has the fastest of its searched reactions, by transition-state theory at 250 °C and 10 Pa, so the sort can change along the series. A product can fall back until its by-product leaves, or until a further step uses it up, which is assumed to take a second. An H atom that splits off an arriving molecule on a metal is assumed not to return. The layer is one packing in a small periodic cell, on an ideal slab, and a missing molecule repeats in every cell. A real layer has a range of gaps, and boundaries and dirt, and can spread aside to make room. A co-reactant can also change it, as by hydrolysing a silane's remaining ligands. So these numbers don't say whether a real film grows. No barrier in a layer has been checked against a measurement. Forty cases on layers were searched again, from another seed and with twice the effort. In r²SCAN+rVV10, 76 bound states moved by 0.06 eV on average (5% of the binding), and three were lower by 0.2 to 0.9 eV. 126 reactions' tops moved by 0.15 eV (13% of their mean distance from the gas's level): 12 were lower by 0.2 to 1.3 eV, and 14 higher by 0.2 to 1.0. So the fastest rate at 250 °C moved over a hundredfold on 17 of 75 faces. Both searches share their potentials and their rules for sites, and can miss the same path. These are calculated steps on ideal slabs, and no forecast of whether or where a film grows, even where the methods agree. A rule that we built on such steps called 22 of 50 published cases of selective deposition rightly (44%), where always saying “no selectivity” gets 25."], "members": [{"member": "Mo(CO)₆ [hexacarbonylmolybdenum]", "r²SCAN+rVV10": -0.73, "rev-vdW-DF2": -0.61, "optB88-vdW": -0.87}, {"member": "MoCl₅ [molybdenum pentachloride]", "r²SCAN+rVV10": -4.23, "rev-vdW-DF2": -3.35, "optB88-vdW": -3.61}, {"member": "MoO₂Cl₂ [dichlorodioxomolybdenum]", "r²SCAN+rVV10": -4.85, "rev-vdW-DF2": -4.27, "optB88-vdW": -4.34}], "agreement": {"margin": 0.1, "all methods": {"on_each_member's_sign": {"agree": 3, "disagree": 0}, "on_each_pair's_order": {"agree": 3, "disagree": 0}}, "rev-vdW-DF2 against r²SCAN+rVV10": {"on_each_member's_sign": {"agree": 3, "disagree": 0}, "on_each_pair's_order": {"agree": 3, "disagree": 0}, "mean_difference": 0.527, "mean_absolute_difference_as_percent_of_the_mean_size": 16.1, "mean_absolute_difference_in_changes_between_members_as_percent_of_their_mean_size": 18.4}, "optB88-vdW against r²SCAN+rVV10": {"on_each_member's_sign": {"agree": 3, "disagree": 0}, "on_each_pair's_order": {"agree": 3, "disagree": 0}, "mean_difference": 0.33, "mean_absolute_difference_as_percent_of_the_mean_size": 12.9, "mean_absolute_difference_in_changes_between_members_as_percent_of_their_mean_size": 18.4}}}, {"quantity": "the energy of the fastest reaction's top on the full layer, from the reactants, in eV", "methods_and_checks": ["Plane-wave PAW DFT on slabs in the DFT code. Learned potentials proposed the structures, r²SCAN+rVV10 converged them, and any other method is a single point on those. Energies have no zero-point terms. Each member has the fastest of its searched reactions, by transition-state theory at 250 °C and 10 Pa, so the sort can change along the series. A product can fall back until its by-product leaves, or until a further step uses it up, which is assumed to take a second. An H atom that splits off an arriving molecule on a metal is assumed not to return. The layer is one packing in a small periodic cell, on an ideal slab, and a missing molecule repeats in every cell. A real layer has a range of gaps, and boundaries and dirt, and can spread aside to make room. A co-reactant can also change it, as by hydrolysing a silane's remaining ligands. So these numbers don't say whether a real film grows. No barrier in a layer has been checked against a measurement. Forty cases on layers were searched again, from another seed and with twice the effort. In r²SCAN+rVV10, 76 bound states moved by 0.06 eV on average (5% of the binding), and three were lower by 0.2 to 0.9 eV. 126 reactions' tops moved by 0.15 eV (13% of their mean distance from the gas's level): 12 were lower by 0.2 to 1.3 eV, and 14 higher by 0.2 to 1.0. So the fastest rate at 250 °C moved over a hundredfold on 17 of 75 faces. Both searches share their potentials and their rules for sites, and can miss the same path. These are calculated steps on ideal slabs, and no forecast of whether or where a film grows, even where the methods agree. A rule that we built on such steps called 22 of 50 published cases of selective deposition rightly (44%), where always saying “no selectivity” gets 25."], "members": [{"member": "Mo(CO)₆ [hexacarbonylmolybdenum]", "note": "Mo(CO)₆ → Mo(CO)₅* + CO*. Its top is a constrained structure, and no saddle.", "rev-vdW-DF2": -2.98, "optB88-vdW": -2.87}, {"member": "MoCl₅ [molybdenum pentachloride]", "note": "MoCl₅ → MoCl₄* + Cl*, where the product has changes beyond this equation (1 more Cl parted from the Mo). It's taken to have no barrier, which DFT didn't test. Somewhere on its path other bonds changed too, or an inhibitor was pushed up."}, {"member": "MoO₂Cl₂ [dichlorodioxomolybdenum]", "note": "MoO₂Cl₂ → MoO₂Cl* + Cl*.", "r²SCAN+rVV10": -4.63, "rev-vdW-DF2": -4.04, "optB88-vdW": -4.12}]}, {"quantity": "the whole precursor's adsorption energy on the layer with one molecule missing, in eV", "methods_and_checks": ["Plane-wave PAW DFT on slabs in the DFT code. Learned potentials proposed the structures, r²SCAN+rVV10 converged them, and any other method is a single point on those. Energies have no zero-point terms. Each member has the fastest of its searched reactions, by transition-state theory at 250 °C and 10 Pa, so the sort can change along the series. A product can fall back until its by-product leaves, or until a further step uses it up, which is assumed to take a second. An H atom that splits off an arriving molecule on a metal is assumed not to return. The layer is one packing in a small periodic cell, on an ideal slab, and a missing molecule repeats in every cell. A real layer has a range of gaps, and boundaries and dirt, and can spread aside to make room. A co-reactant can also change it, as by hydrolysing a silane's remaining ligands. So these numbers don't say whether a real film grows. No barrier in a layer has been checked against a measurement. Forty cases on layers were searched again, from another seed and with twice the effort. In r²SCAN+rVV10, 76 bound states moved by 0.06 eV on average (5% of the binding), and three were lower by 0.2 to 0.9 eV. 126 reactions' tops moved by 0.15 eV (13% of their mean distance from the gas's level): 12 were lower by 0.2 to 1.3 eV, and 14 higher by 0.2 to 1.0. So the fastest rate at 250 °C moved over a hundredfold on 17 of 75 faces. Both searches share their potentials and their rules for sites, and can miss the same path. These are calculated steps on ideal slabs, and no forecast of whether or where a film grows, even where the methods agree. A rule that we built on such steps called 22 of 50 published cases of selective deposition rightly (44%), where always saying “no selectivity” gets 25."], "members": [{"member": "Mo(CO)₆ [hexacarbonylmolybdenum]", "r²SCAN+rVV10": -5.32, "rev-vdW-DF2": -4.83, "optB88-vdW": -4.6}, {"member": "MoCl₅ [molybdenum pentachloride]", "note": "It's held by a transfer of charge, with no bond, and so this depends on its coverage. ", "r²SCAN+rVV10": -1.32, "rev-vdW-DF2": -1.0, "optB88-vdW": -1.2}, {"member": "MoO₂Cl₂ [dichlorodioxomolybdenum]", "r²SCAN+rVV10": -5.49, "rev-vdW-DF2": -4.94, "optB88-vdW": -4.93}], "agreement": {"margin": 0.1, "all methods": {"on_each_member's_sign": {"agree": 3, "disagree": 0}, "on_each_pair's_order": {"agree": 3, "disagree": 0}}, "rev-vdW-DF2 against r²SCAN+rVV10": {"on_each_member's_sign": {"agree": 3, "disagree": 0}, "on_each_pair's_order": {"agree": 3, "disagree": 0}, "mean_difference": 0.453, "mean_absolute_difference_as_percent_of_the_mean_size": 11.2, "mean_absolute_difference_in_changes_between_members_as_percent_of_their_mean_size": 5.5}, "optB88-vdW against r²SCAN+rVV10": {"on_each_member's_sign": {"agree": 3, "disagree": 0}, "on_each_pair's_order": {"agree": 3, "disagree": 0}, "mean_difference": 0.467, "mean_absolute_difference_as_percent_of_the_mean_size": 11.5, "mean_absolute_difference_in_changes_between_members_as_percent_of_their_mean_size": 14.4}}}]}